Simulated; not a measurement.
{"reaction": "TaBr5 + HCOOH → Ta(HCOO)Br4 + HBr", "what": "Protolysis in the gas: the HCOO of HCOOH takes the place of Br on Ta, and that leaves with its H.", "abbreviations": {"HCOO": "formate"}, "about": "One reaction of two uncharged molecules in the gas. The first is a precursor for atomic layer or chemical vapour deposition, a fragment of one or the product of its earlier exchanges, and the other a co-reactant, etchant, by-product or radical that it may meet. Such reactions run where doses overlap, and are only analogues of those on a surface. The reaction was listed by rule, so the same pair may react faster in another way, and its molecules may never have been made. Each is taken as a monomer, though some, such as BH3 and many of Al's, dimerise. Formulas show which atoms are joined, and no multiple bonds.", "method": {"program": "PySCF 2.15.1, in Gaussian basis sets with density fitting. Elements beyond Kr have scalar-relativistic core potentials, and lighter ones no relativity.", "search": "The learned potential OrbMol-v2 searched each molecule's shapes, conformers and spins. It sought the path from random guesses with the bonds half made, and by drawing the free molecules together, and followed each saddle down on both sides. Isomers of one complex are taken to interconvert freely.", "structures": "The lowest few forms of each molecule and the lowest path's saddles were relaxed in ωB97X-D3(BJ), in def2-TZVP with def2-SVP on C and H. So were that path's intermediates, and the reactants' complex and the deepest one where the potential binds them by over 34 kJ/mol, in one whole spin. That functional also gave the harmonic vibrations (by finite differences), the dipoles, the Mayer bond orders and the Hirshfeld charges, whose free atoms are spherical, spin-restricted Hartree–Fock ones.", "energies": "Single points on those structures in def2-TZVPD, with no counterpoise correction. ωB97M-V is the main method, and each molecule has the spin that is lowest in it. Open shells are unrestricted, and so is a singlet saddle, pair's complex or molecule with a partly filled d shell, where ωB97X-D3(BJ) finds that lower. Those states were tested for stability only in that functional, from which the others start. The d⁰ molecules of Cr, Ru and Os were tested too, unless a doubt says otherwise, but are taken as open shells only where all four functionals prefer that by 8 kJ/mol or more, since exact exchange favours it. Other singlet molecules are restricted and untested. r²SCAN has no exact exchange, and usually puts barriers too low. Spin–orbit coupling is left out, but for the levels of free O, OH and halogen atoms, which are from separate first-order PBE0 runs in our DFT code.", "CCSD(T)": "On restricted Hartree–Fock orbitals with a frozen core, in def2-TZVPP, plus MP2's change on going to def2-QZVPP. It isn't extrapolated to a complete basis. Transition metals' outer s and p shells, and the d shells of Ga to Br and In to I, are correlated in these valence bases with no counterpoise correction, which overbinds their saddles and complexes (by up to 26 kJ/mol, or 39%, in a few tests in MP2).", "thermal_terms": "Ideal gases at 1 bar, of rigid rotors with unscaled harmonic vibrations, each in one conformer. The entropy of modes under about 100 cm⁻¹ is damped by Grimme's formula. All the methods share these terms.", "rates": "Transition-state theory from the free reactants over each saddle, with Eckart's tunnelling. That is in series with their meeting, as hard spheres 5 Å across, and with the products' parting, by detailed balance with such a meeting (or for a single product, with its falling apart at kT/h). They're forward rates, in the limit of high pressure, with any complex in a steady state. An error of 10 kJ/mol changes one eightfold at 300 °C. The shared entropies' error can be tenfold too, and isn't in the spread."}, "known_errors": ["Against measurements on small molecules, ωB97M-V missed three of our five marks. Its reaction enthalpies are off by 7 kJ/mol on average (8%) in 27 cases with no transition metal, which passed, and by 20 (24%) in 14 with one, which missed. Its 16 rates of abstraction are off threefold on average, which passed. Its 12 other rates are off twentyfold, and their changes between like cases by 106%, which missed. The worst are its only two of transition metals: Ti(NMe2)4 with NH3 is ten million times too slow, for no known reason, and Fe(CO)4 with H2, which changes spin, 20,000 times too fast. Its 20 activation energies are off by 7 kJ/mol (42%), which missed. In that order CCSD(T), which lacks that Ti case, is off by 6%, 16%, elevenfold, eightfold and 21%. Four more cases have no calculated rate. Nearly all the rates are of silanes and germanes, and none is of Mo, W, Ru, Rh or Ir, nor of an exchange between centres, a silylation, an addition to an oxo or a transfer of O.", "In 47 random cases with a rate, most of them small, a separate search from other random starts gave one over ten times higher in 1 (2%), by 300,000 times, and over ten times lower in 2.", "DFT refines only the potential's lowest saddle for a stage, unless that fails. "], "molecules": {"TaBr5": {"spin": "singlet", "reacting_bonds": ["Ta–Br 2.46 Å, order 1.15"], "charges_e": ["Ta +0.48"], "dipole_D": 0.01, "symmetry_number": 6}, "HCOOH": {"spin": "singlet", "reacting_bonds": ["H–O 0.97 Å, order 0.95"], "dipole_D": 1.52, "symmetry_number": 1}, "Ta(HCOO)Br4": {"spin": "singlet", "reacting_bonds": ["Ta–O 2.17 Å, order 0.58; summed over that group's 2 donor atoms, 1.16"], "charges_e": ["Ta +0.55"], "dipole_D": 1.59, "symmetry_number": 2}, "HBr": {"spin": "singlet", "reacting_bonds": ["H–Br 1.42 Å, order 0.99"], "dipole_D": 0.95, "symmetry_number": 1}}, "reaction_enthalpy_at_298_K_kJ_mol": {"ωB97M-V": -28.0, "PW6B95-D3(BJ)": -16.4, "PBE0-D3(BJ)": -10.3, "r²SCAN-D4": -23.4, "CCSD(T)": -29.7, "range": "19.4 kJ/mol, 90% of their mean size", "signs": "agree"}, "of_which_zero_point_kJ_mol": -11.0, "reaction_entropy_at_298_K_J_mol_K": -24.9, "ωB97M-V_reaction_free_energy_at_1_bar_kJ_mol": {"100 °C": -18.7, "200 °C": -16.5, "300 °C": -14.4, "400 °C": -12.5}, "paths": [{"whole_spin": "singlet", "tries": 192, "path": "The lowest that one search found. A lower one may exist.", "another_search": "Those tries were in two searches, of which the other gave a path that DFT didn't confirm whole.", "stages": [{"saddle_between": "the reactants' complex and the products' complex, by descents in DFT", "imaginary_mode_cm-1": "58i", "enthalpy_over_the_free_reactants_at_298_K_kJ_mol": {"ωB97M-V": -9.6, "PW6B95-D3(BJ)": -2.0, "PBE0-D3(BJ)": 2.3, "r²SCAN-D4": -2.1, "range": "11.9 kJ/mol, of values near zero", "signs": "differ"}, "of_which_zero_point_kJ_mol": -9.1, "entropy_at_298_K_J_mol_K": -151.8, "parting": ["Ta–Br 2.90 Å, order 0.38", "H–O 3.88 Å, order 0.00"], "forming": ["Ta–O 1.90 Å, order 1.02; summed over that group's 2 donor atoms, 1.06", "H–Br 1.43 Å, order 0.95"], "charge_on_the_first_reactants_atoms_e": 0.07, "structure_Å": "Ta 0.00 0.00 0.00; Br 0.29 2.31 0.86; Br -1.16 -2.12 -0.54; Br -2.76 0.55 0.68; Br 2.26 -0.54 -0.59; Br -0.65 0.91 -2.19; O 0.09 -0.60 1.80; C -0.31 -1.02 3.02; H 0.53 -1.45 3.59; O -1.44 -0.94 3.42; H -2.63 1.92 1.07"}], "lowest_complexes_found": [{"what": "the reactants' complex", "enthalpy_over_the_free_reactants_at_298_K_kJ_mol": {"ωB97M-V": -84.0, "PW6B95-D3(BJ)": -78.0, "PBE0-D3(BJ)": -78.2, "r²SCAN-D4": -80.8, "range": "6.0 kJ/mol, 7% of their mean size", "signs": "agree"}, "entropy_at_298_K_J_mol_K": -159.2, "parting": ["Ta–Br 2.56 Å, order 0.90", "H–O 0.99 Å, order 0.87"], "forming": ["Ta–O 2.22 Å, order 0.40", "H–Br 2.23 Å, order 0.13"], "charge_on_the_first_reactants_atoms_e": -0.2}]}], "rates": {"caution": "Some of these results are doubtful; see the notes after them.", "°C": [100, 200, 300, 400], "log10_rate_constant_cm3_per_molecule_and_s": {"ωB97M-V": [-13.1, -13.3, -13.4, -13.4], "PW6B95-D3(BJ)": [-14.2, -14.1, -14.1, -14.0], "PBE0-D3(BJ)": [-14.8, -14.6, -14.4, -14.3], "r²SCAN-D4": [-14.2, -14.1, -14.0, -14.0], "range": [1.7, 1.3, 1.0, 0.9]}, "ωB97M-V_log10_chance_per_collision": [-3.6, -3.9, -4.0, -4.0], "ωB97M-V_limited_at_300_°C_by": "a saddle", "ωB97M-V_tunnelling_factor_at_the_highest_saddle": [1.0, 1.0, 1.0, 1.0], "notes_on_the_results": {"caution": ["The other search's path has no rate, and may lie lower, so the real rate may be far higher than the one given."]}}, "doubts": ["Some of these results are doubtful; see the notes after them."], "notes_on_the_results": {"doubts": ["Its highest saddle lies below the free reactants in electronic energy, where transition-state theory overstates the rate. No barrier was sought on the way into the complex before it.", "The other search's path has no rate, and may lie lower, so the real rate may be far higher than the one given."]}, "run_times": ["search over shapes, conformers and spins, with the learned potential OrbMol-v2, 4 runs (2 to 9 atoms): 14 to 43 s each on 4 vCPUs (AMD EPYC).", "ωB97X-D3(BJ) relaxations and vibrations, and single points in four functionals, in PySCF (6 atoms): 1,615 s on 8 vCPUs (AMD EPYC).", "ωB97X-D3(BJ) relaxations and vibrations, and single points in four functionals, in PySCF, 2 runs (2 to 5 atoms): 10 to 63 s each on 4 vCPUs (AMD EPYC).", "ωB97X-D3(BJ) relaxations and vibrations, and single points in four functionals, in PySCF (9 atoms): 1,194 s on 16 vCPUs (AMD EPYC).", "search for a reaction's path, with the learned potential OrbMol-v2, 2 runs (11 atoms): 329 to 405 s each on 16 vCPUs (AMD EPYC).", "ωB97X-D3(BJ) saddle search and vibrations, and single points in four functionals, in PySCF (11 atoms): 7,053 s on 16 vCPUs (AMD EPYC).", "ωB97X-D3(BJ) relaxation of a complex, its vibrations, and single points in four functionals, in PySCF, 2 runs (11 atoms): 2,188 to 4,921 s each on 16 vCPUs (AMD EPYC).", "ωB97X-D3(BJ) single points along a path, and a saddle search from its top, in PySCF (11 atoms): 18,637 s on 16 vCPUs (AMD EPYC).", "CCSD(T) in a triple-zeta basis, and MP2 in that and a quadruple-zeta one, in PySCF, 2 runs (6 to 9 atoms): 2,667 to 4,205 s each on 32 vCPUs (AMD EPYC).", "CCSD(T) in a triple-zeta basis, and MP2 in that and a quadruple-zeta one, in PySCF, 2 runs (2 to 5 atoms): 6 to 26 s each on 4 vCPUs (AMD EPYC)."]}